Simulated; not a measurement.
{"formula": "Na9LuSi4S12", "space_group": "C2", "property": "band gap", "method": {"name": "HSE06, without phonons or spin–orbit coupling, but for the values that name the coupling", "program": "dft", "known_error": "In our tests on 150 semiconductors to which it gave 1 to 4 eV, HSE06 missed the measured gap by 0.3 eV on average, and was up to about 1 eV too narrow in ionic ones."}, "notes": ["Whether the gap is direct is left open, since the calculated cell is nearly 2 copies of a smaller one, whose bands it folds together."], "values": {"band_gap_eV": 3.83, "gap_type": null, "least_direct_gap_eV": null, "band_gap_with_spin_orbit_eV": 3.8}, "structure": {"cell": {"a": 14.665, "b": 11.464, "c": 6.628, "beta": 98.59}, "sites": [["Na", "2a", 0, 0, 0], ["Na", "2a", 0, 0.3186, 0], ["Na", "2b", 0, 0.8404, 0.5], ["Na", "4c", 0.2467, 0.1677, 0.2435], ["Na", "4c", 0.249, 0.8418, 0.2546], ["Na", "4c", 0.2482, 0.9847, 0.7548], ["Lu", "2b", 0, 0.4964, 0.5], ["Si", "4c", 0.0786, 0.6643, 0.0227], ["Si", "4c", 0.0795, 0.162, 0.5335], ["S", "4c", 0.1152, 0.3269, 0.3962], ["S", "4c", 0.1153, 0.5099, 0.8653], ["S", "4c", 0.117, 0.6494, 0.3491], ["S", "4c", 0.1269, 0.0149, 0.3854], ["S", "4c", 0.1265, 0.8168, 0.8968], ["S", "4c", 0.1278, 0.1639, 0.8494]], "relaxed_in": "r²SCAN", "starting_structure": "a guess, made by putting other elements into another crystal's structure, and relaxing or resizing it with learned potentials"}, "ground_state": {"method": "r²SCAN", "program": "dft", "energy_above_hull_meV_per_atom": 0, "band_gap_eV": 3.2, "magnetic_order": "none"}, "notes_on_the_results": {"notes": ["The gap with spin–orbit coupling is HSE06's, less the 0.03 eV that the coupling takes from the gap in r²SCAN on this structure."]}, "run_times": {"this_property": ["HSE06 single point with band energies (26 atoms, 12 k-points, bands at 5 k-points): 24 s on 16 vCPUs (AMD EPYC).", "r²SCAN+SOC single point with band energies (26 atoms, 24 k-points, with a search for the band edges over many further k-points): 2.8 min on 16 vCPUs (Intel Xeon).", "Together these used 52 vCPU-minutes.", "Of these, the runs added for a study of the band edges with spin–orbit coupling (methods run: r²SCAN+SOC) used 45 vCPU-minutes.", "A calculation may also rest on runs that weren't added for it."]}}